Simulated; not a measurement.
{"formula": "FrCuAlF6", "space_group": "Imma", "property": "orbital make-up of the electronic states", "method": {"name": "r²SCAN, with Löwdin's projections of the states", "program": "our DFT code", "known_error": "In our tests on 61 crystals, our DFT code and VASP agreed within 0.05 eV on a centre and 1 point on a share nine times in ten, but another choice of orbitals often changes a share by 10 to 60% of itself, and typically moves a centre by 0.1 eV, or by 0.3 for an early metal's d and 0.7 for a metal's p."}, "notes": ["Our DFT code projects the states on free atoms' orbitals, made orthogonal by Löwdin's method, and our own script averages over energy, so counts and shares are approximate.", "A shell's centre is the mean energy of the middle 80% of its filled states, over all its element's atoms, and its marks are the means around their 10% and 90% points. Its count includes its share of the bonds, so a formally empty shell has one too.", "What a shell has below the lowest energy that is counted, as in the 2s bands of N, O and F, is left out, so its count can be short.", "Energies are from the valence-band top, and states are counted down to −12 eV. A shell may have gaps between its marks, so its centre is a mean and needn't be a level. Weight in a distant band can pull a mark far out, and the centre too.", "The shares of the highest filled and the lowest empty state are means over any states that are degenerate with them. Those within 0.3 eV can differ, since a flatter band nearby can outweigh that state.", "The rest of the states lies in shells that aren't named, such as most elements' outer s, or in no orbital, as between the atoms. Most metals' empty p shells aren't projected on, so their neighbours' counts and shares take in part of that weight.", "The values leave out spin–orbit coupling.", "The remaining notes are on the crystal's structure and ground state.", "Nearly all the compounds of Fr from which the hull is built are copies of like elements' compounds, so a missing competing phase is likelier than usual.", "r²SCAN can choose the wrong magnetic order, or give one to a crystal that really has none."], "caution": "The crystal's structure or ground state is in some doubt; see the notes after the results.", "structure": {"cell": {"a": 7.081, "b": 7.161, "c": 10.328}, "sites": [["Fr", "4e", 0, 0.25, 0.6293], ["Cu", "4c", 0.25, 0.25, 0.25], ["Al", "4a", 0, 0, 0], ["F", "4e", 0, 0.25, 0.3169], ["F", "4e", 0, 0.25, 0.9548], ["F", "16j", 0.1797, 0.041, 0.1187]], "relaxed_in": "r²SCAN", "starting_structure": "a guess, made by putting other elements into another crystal's structure, with its cell estimated from like compounds, by learned potentials and a fit to DFT's volumes"}, "values": {"filled_shells": {"Cu 3d": {"electrons_per_atom": 9.1, "centre_eV": -2.08, "lower_mark_eV": -5.1, "upper_mark_eV": -0.5}, "Al 3p": {"electrons_per_atom": 0.5, "centre_eV": -5.82, "lower_mark_eV": -7.1, "upper_mark_eV": -4.0}, "F 2p": {"electrons_per_atom": 5.7, "centre_eV": -4.34, "lower_mark_eV": -6.4, "upper_mark_eV": -2.7}}, "shares_within_0.3_eV_of_the_valence_band_top_percent": {"Cu 3d": 78, "F 2p": 19, "the rest": 2}, "shares_within_0.3_eV_of_the_conduction_band_bottom_percent": {"Cu 3d": 78, "F 2p": 19, "the rest": 3}, "shares_of_the_highest_filled_state_percent": {"Cu 3d": 78, "F 2p": 20, "the rest": 2}, "shares_of_the_lowest_empty_state_percent": {"Cu 3d": 79, "F 2p": 17, "the rest": 4}}, "ground_state": {"method": "r²SCAN", "program": "our DFT code", "energy_above_hull_meV_per_atom": 0, "magnetic_order": "antiferromagnetic"}, "notes_on_the_results": {"notes": ["The remaining notes are on the crystal's structure and ground state.", "Without a U, the gap in r²SCAN of a compound with moments on an open d shell can be several times too narrow."]}, "run_times": {"this_property": ["Our DFT code, r²SCAN single point with density of states (18 atoms, 5×5×5 k-mesh, 11×11×11 k-mesh for the density of states, spin-polarised): 2.3 min on 16 vCPUs (Intel Xeon)."]}}